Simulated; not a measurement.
{"material": "Fm-3m HfN(100) on F-43m ZnSe(110)", "family": "metals on semiconductors and insulators", "design": {"substrate": "ZnSe", "film": "HfN", "fit": 1}, "method": "One abrupt interface between two stoichiometric slabs in vacuum, at 0 K, with the film strained to the substrate. Indices are on the axes of each space group's standard setting. Each crystal was relaxed beforehand in r²SCAN+rVV10 in VASP. The learned potential PET-MAD ranked its faces and endings, and with D3 chose the arrangement, and but for magnetic metals and some other magnets set the film's thinning and inner displacements and each slab's far face, which DFT holds as they are. r²SCAN+rVV10 in our DFT code (PAW, 480 eV, dipole correction) relaxed up to 6 Å on each side of the interface, and the same atoms of each slab alone, for up to three pairs of endings. The values are those of the pair with the highest work of separation less the cost of its two cuts, which is the potential's less what the bare slabs gain in DFT. Band edges are those of the unstrained bulk crystals in HSE06, plus any spin–orbit shift from r²SCAN in VASP, lined up by the atoms' potentials in each slab's middle, and followed to the interface along any field there.", "check_against_measurements": {"summary": "The barriers were compared with published measurements on 249 pairs, whatever face was measured and with a pair's two barriers related by its measured gap, and were 0.45 eV off for electrons and 0.53 for holes (root mean square), with the largest misses on wide gaps. Their differences between two substrates under one metal beat predicting none, though for electrons only narrowly without the gaps of over 5 eV, but those between two metals on one substrate didn't: they were 0.44 eV off against 0.38, though 70% of those measured at 0.2 eV or more had the right sign. The works were compared with those of 62 pairs, mostly from liquid drops on ceramics or glass and then raised by 28% (the median by which the solid metals' calculated surface energies exceed their liquids' measured surface tensions), and were 0.76 J/m² too high on average, most of all on nitrides, SiC and diamond, and their differences were worse than predicting none (1.04 against 0.54 J/m²). The dipole is unchecked. Where two metals' barriers were calculated to differ by 0.65 eV or more, the measured difference was typically a third of that, so a ranking of metals is the calculation's, and may not hold in real contacts. The 25 electron barriers that were calculated at 0.6 eV or less, with 1.5 eV or more for holes, were 0.5 eV too low on average. About a fifth of the library was added after this comparison: most of its magnets, ordered alloys and semimetals, every crystal of over 24 atoms, and those with Pr, Nd or a noble gas. Eleven electron barriers with those metals, seven of them Cr's, were then 0.77 eV off, or 0.43 without Cr on BN, which was 2.2 eV too low. Three more were stopped unfinished.", "properties": {"electron barrier": {"bar": "missed, with an error in a change of substrate of 0.63 eV, against a bar of 0.40 and 1.31 for predicting no change", "least_change_taken_as_resolved": "0.65 eV"}, "hole barrier": {"bar": "missed, with an error in a change of substrate of 0.80 eV, against a bar of 0.40 and 1.71 for predicting no change", "least_change_taken_as_resolved": "0.8 eV"}}, "failed": {"a barrier's change between two metals on one substrate": "an error of 0.44 eV, against a bar of 0.40 and 0.38 for predicting no change", "work of separation": "an error in a change of 1.04 J/m², against a bar of 0.45 and 0.54 for predicting no change"}}, "known_limit": "Against measurements of liquid metals on crystals with a gap, this method's works of separation did worse than predicting no change. They are those of ideal, clean faces, and can be many times the measured ones, above all on diamond, SiC and nitrides. Our DFT code often warns that a k-mesh, which is shifted off Γ, lacks the crystal's symmetry. For 107 bulk crystals with that warning, the HSE06 gaps were within 0.1 eV of VASP's. Its effect on the slabs is untested.", "warnings": ["Nothing tests how far the two crystals would react in time, or whether this interface could be grown. Other faces, endings or oxygen contents can give very different values."], "substrate": {"formula": "ZnSe", "space_group": "F-43m", "lattice_lengths_A": [5.645, 5.645, 5.645], "face": "(110)", "cells_in_the_ending": 1, "outer_planes_before_relaxing": "ZnSe, ZnSe at 2.0 Å", "on_the_relaxed_bare_face": "each element's outermost atom lies at a depth of 0.0 Å for Se and 0.6 Å for Zn", "hse06_gap_eV": 2.34, "r2scan_rvv10_gap_without_spin_orbit_coupling_eV": 1.87, "spin_orbit_coupling_included": true, "bare_ionisation_energy_eV": 6.18, "bare_electron_affinity_eV": 3.84}, "film": {"formula": "HfN", "space_group": "Fm-3m", "lattice_lengths_A": [4.514, 4.514, 4.514], "face": "(100)", "cells_in_the_ending": 1, "outer_planes_before_relaxing": "HfN, HfN at 2.3 Å", "on_the_relaxed_bare_face": "each element's outermost atom lies at a depth of 0.0 Å for N and 0.2 Å for Hf", "note": "The lattice lengths are the unstrained crystal's, and the bare levels the strained film's.", "bare_work_function_eV": 2.19}, "fit": "9 cells of HfN(100) on 4 of ZnSe(110), with [01-2] along [1-1-1], in 90.1 Å² and 188 atoms; the film is strained by +2.1% and −3.7% in the plane and +0.4% along its normal", "values": {"electron_barrier_eV": 0.69, "hole_barrier_eV": 1.65, "work_of_separation_J_per_m2": 1.22, "shortest_distance_across_A": 2.74, "interface_dipole_eV": -2.34}, "standard_errors": {}, "definitions": {"electron_barrier_eV": "The substrate's conduction edge less the Fermi level.", "hole_barrier_eV": "The Fermi level less the substrate's valence edge.", "work_of_separation_J_per_m2": "The energy to part the interface into two relaxed slabs, with the film still strained.", "shortest_distance_across_A": "The shortest distance between an atom of the substrate and one of the film.", "interface_dipole_eV": "How far joining raises the film's levels against the substrate's, from where a common vacuum level puts them."}, "search": ["the learned potential PET-MAD, with D3's dispersion, relaxed 32 placings, and has a work of separation of 1.09 J/m² for this one", "ZnSe ends, before relaxing and in one cell of its face, in ZnSe, ZnSe at 2.0 Å", "HfN ends, before relaxing and in one cell of its face, in HfN, HfN at 2.3 Å"], "other_endings": [], "bonding": "shortest distance across 2.74 Å (Hf–Se, the film's atom first); contacts within 1.17 times their covalent radii and 0.7 Å of both atoms' shortest: Hf–Se 6.7 per nm² at 2.74–3.05 Å, Hf–Zn 5.5 per nm² at 2.74–3.02 Å", "structure": {"cell_A": [[7.983, 5.645, 0.0], [-7.983, 5.645, 0.0], [0.0, 0.0, 46.08]], "symbols": "Zn Se Zn Se Zn Se Zn Se Zn Se Zn Se Zn Se Zn Se Zn Se Zn Se Zn Se Zn Se Zn Se Zn Se Zn Se Zn Se Zn Se Zn Se Zn Se Zn Se Zn Se Zn Se Zn Se Zn Se Zn Se Zn Se Zn Se Zn Se Zn Se Zn Se Zn Se Zn Se Zn Se Zn Se Zn Se Zn Se Zn Se Zn Se Zn Se Zn Se Hf N Hf N Hf N Hf N Hf N Hf N Hf N Hf N Hf N Hf N Hf N Hf N Hf N Hf N Hf N Hf N Hf N Hf N Hf N Hf N Hf N Hf N Hf N Hf N Hf N Hf N Hf N Hf N Hf N Hf N Hf N Hf N Hf N Hf N Hf N Hf N Hf N Hf N Hf N Hf N Hf N Hf N Hf N Hf N Hf N Hf N Hf N Hf N Hf N Hf N Hf N Hf N Hf N Hf N", "substrate_atoms": 80, "positions_from_the_learned_potential_A": [[-2.0, 8.88, 7.54], [-0.0, 10.0, 6.91], [-3.99, 5.63, 8.98], [-2.0, 7.05, 9.08], [-1.99, 8.48, 11.08], [3.99, 4.25, 11.04], [-3.99, 5.64, 13.05], [-2.0, 7.06, 13.05], [-2.0, 8.47, 15.04], [3.99, 4.23, 15.04], [-3.99, 5.64, 17.04], [-2.0, 7.06, 17.04], [-2.0, 8.47, 19.04], [3.99, 4.23, 19.04], [-4.0, 5.63, 21.01], [-2.02, 7.06, 21.04], [-1.99, 8.49, 23.01], [4.02, 4.27, 23.01], [-3.96, 5.98, 24.51], [-1.9, 7.04, 25.02], [1.99, 3.24, 7.54], [3.99, 4.36, 6.91], [0.0, 11.28, 8.98], [-5.99, 7.05, 9.08], [2.0, 2.83, 11.08], [0.0, 4.25, 11.04], [0.0, 0.0, 13.05], [2.0, 1.41, 13.05], [2.0, 2.82, 15.04], [0.0, 4.23, 15.04], [0.0, 0.0, 17.04], [2.0, 1.41, 17.04], [2.0, 2.82, 19.04], [0.0, 4.23, 19.04], [-7.98, 5.64, 21.02], [-5.98, 7.05, 21.03], [2.02, 2.9, 22.94], [0.01, 4.24, 22.89], [-0.0, 11.16, 25.13], [2.01, 1.48, 24.96], [1.99, 8.88, 7.54], [-3.99, 4.36, 6.91], [0.0, 5.63, 8.98], [2.0, 7.05, 9.08], [2.0, 8.48, 11.08], [0.0, 9.9, 11.04], [0.0, 5.64, 13.05], [2.0, 7.06, 13.05], [2.0, 8.47, 15.04], [-0.0, 9.88, 15.04], [0.0, 5.64, 17.04], [2.0, 7.06, 17.04], [2.0, 8.47, 19.04], [-0.0, 9.88, 19.04], [0.01, 5.71, 20.96], [2.0, 7.09, 21.08], [1.89, 8.41, 23.14], [-0.02, 9.9, 23.03], [-0.14, 5.05, 25.15], [2.14, 7.11, 25.2], [-2.0, 3.24, 7.54], [-0.0, 4.36, 6.91], [3.99, 5.63, 8.98], [5.99, 7.05, 9.08], [-1.99, 2.83, 11.08], [-3.99, 4.25, 11.04], [3.99, 5.64, 13.05], [5.99, 7.06, 13.05], [-2.0, 2.82, 15.04], [-3.99, 4.23, 15.04], [3.99, 5.64, 17.04], [5.99, 7.06, 17.04], [-2.0, 2.82, 19.04], [-3.99, 4.23, 19.04], [3.98, 5.66, 21.01], [5.99, 7.04, 21.04], [-1.99, 2.84, 22.99], [-4.04, 4.16, 23.0], [3.98, 5.32, 25.23], [-1.69, 1.77, 25.18], [5.8, 4.2, 38.97], [0.03, 10.15, 39.17], [0.03, 10.15, 36.8], [5.8, 4.19, 36.82], [5.8, 4.19, 34.55], [0.03, 10.15, 34.55], [0.03, 10.15, 32.28], [5.8, 4.19, 32.32], [5.8, 4.2, 30.05], [0.03, 10.16, 29.99], [0.04, 10.12, 27.76], [5.83, 4.16, 27.82], [-3.96, 7.33, 38.97], [-1.74, 7.64, 39.17], [-1.74, 7.64, 36.8], [-3.96, 7.33, 36.82], [-3.96, 7.33, 34.55], [-1.74, 7.64, 34.55], [-1.74, 7.64, 32.28], [-3.96, 7.33, 32.32], [-3.97, 7.34, 30.06], [-1.75, 7.64, 29.97], [-1.76, 7.63, 27.72], [-3.97, 7.34, 27.82], [-5.73, 4.82, 38.97], [-3.51, 5.13, 39.17], [-3.52, 5.13, 36.8], [-5.73, 4.82, 36.82], [-5.73, 4.82, 34.55], [-3.52, 5.13, 34.55], [-3.52, 5.13, 32.26], [-5.73, 4.82, 32.32], [-5.75, 4.82, 30.05], [-3.52, 5.13, 29.98], [-3.52, 5.13, 27.87], [-5.71, 4.8, 27.77], [3.14, 6.08, 38.97], [5.36, 6.39, 39.17], [5.35, 6.39, 36.8], [3.14, 6.08, 36.82], [3.14, 6.08, 34.55], [5.35, 6.39, 34.55], [5.35, 6.39, 32.28], [3.14, 6.08, 32.33], [3.14, 6.08, 30.06], [5.36, 6.38, 29.92], [5.36, 6.36, 27.56], [3.12, 6.09, 27.92], [1.36, 3.57, 38.97], [3.58, 3.88, 39.17], [3.58, 3.88, 36.8], [1.36, 3.57, 36.82], [1.36, 3.57, 34.55], [3.58, 3.88, 34.55], [3.58, 3.88, 32.27], [1.36, 3.57, 32.31], [1.34, 3.57, 30.02], [3.58, 3.89, 29.95], [3.61, 3.89, 27.74], [1.39, 3.55, 27.8], [-0.41, 1.06, 38.97], [1.81, 1.37, 39.17], [1.8, 1.37, 36.8], [-0.41, 1.06, 36.82], [-0.41, 1.06, 34.55], [1.8, 1.37, 34.55], [1.8, 1.38, 32.27], [-0.41, 1.06, 32.32], [-0.42, 1.07, 30.04], [1.8, 1.37, 29.95], [1.81, 1.37, 27.68], [-0.4, 1.08, 27.87], [0.48, 7.96, 38.97], [2.69, 8.27, 39.17], [2.69, 8.27, 36.8], [0.48, 7.96, 36.82], [0.47, 7.96, 34.55], [2.69, 8.27, 34.55], [2.69, 8.27, 32.27], [0.48, 7.96, 32.32], [0.47, 7.95, 30.06], [2.69, 8.27, 29.94], [2.67, 8.25, 27.69], [0.44, 7.96, 27.82], [-1.3, 5.45, 38.97], [0.92, 5.76, 39.17], [0.92, 5.76, 36.8], [-1.3, 5.45, 36.82], [-1.3, 5.45, 34.55], [0.92, 5.76, 34.55], [0.92, 5.76, 32.28], [-1.3, 5.45, 32.32], [-1.28, 5.43, 30.05], [0.91, 5.76, 29.92], [0.93, 5.76, 27.63], [-1.34, 5.45, 27.87], [-3.07, 2.94, 38.97], [-0.85, 3.25, 39.17], [-0.86, 3.25, 36.8], [-3.07, 2.94, 36.82], [-3.07, 2.94, 34.55], [-0.86, 3.25, 34.55], [-0.86, 3.25, 32.28], [-3.07, 2.94, 32.31], [-3.06, 2.92, 30.03], [-0.86, 3.25, 29.9], [-0.86, 3.26, 27.49], [-3.1, 2.95, 27.79]], "relaxed_positions_A": [[-2.0, 8.88, 7.54], [-0.0, 10.0, 6.91], [-3.99, 5.63, 8.98], [-2.0, 7.05, 9.08], [-1.99, 8.48, 11.08], [3.99, 4.25, 11.04], [-3.99, 5.64, 13.05], [-2.0, 7.06, 13.05], [-2.0, 8.47, 15.04], [3.99, 4.23, 15.04], [-3.99, 5.64, 17.04], [-2.0, 7.06, 17.04], [-2.0, 8.47, 19.04], [3.99, 4.23, 19.04], [-4.0, 5.63, 21.01], [-2.02, 7.06, 21.04], [-1.97, 8.5, 23.03], [4.03, 4.27, 23.01], [-3.96, 6.05, 24.48], [-1.86, 7.03, 25.04], [1.99, 3.24, 7.54], [3.99, 4.36, 6.91], [0.0, 11.28, 8.98], [-5.99, 7.05, 9.08], [2.0, 2.83, 11.08], [0.0, 4.25, 11.04], [0.0, 0.0, 13.05], [2.0, 1.41, 13.05], [2.0, 2.82, 15.04], [0.0, 4.23, 15.04], [0.0, 0.0, 17.04], [2.0, 1.41, 17.04], [2.0, 2.82, 19.04], [0.0, 4.23, 19.04], [-7.98, 5.65, 21.02], [-5.98, 7.05, 21.03], [2.02, 2.9, 22.97], [0.01, 4.24, 22.88], [-0.04, 11.05, 25.19], [1.99, 1.47, 24.99], [1.99, 8.88, 7.54], [-3.99, 4.36, 6.91], [0.0, 5.63, 8.98], [2.0, 7.05, 9.08], [2.0, 8.48, 11.08], [0.0, 9.9, 11.04], [0.0, 5.64, 13.05], [2.0, 7.06, 13.05], [2.0, 8.47, 15.04], [0.0, 9.88, 15.04], [0.0, 5.64, 17.04], [2.0, 7.06, 17.04], [2.0, 8.47, 19.04], [0.0, 9.88, 19.04], [0.01, 5.72, 20.97], [2.01, 7.1, 21.07], [1.9, 8.42, 23.16], [-0.01, 9.91, 23.0], [-0.12, 5.03, 25.16], [2.15, 7.1, 25.2], [-2.0, 3.24, 7.54], [-0.0, 4.36, 6.91], [3.99, 5.63, 8.98], [5.99, 7.05, 9.08], [-1.99, 2.83, 11.08], [-3.99, 4.25, 11.04], [3.99, 5.64, 13.05], [5.99, 7.06, 13.05], [-2.0, 2.82, 15.04], [-3.99, 4.23, 15.04], [3.99, 5.64, 17.04], [5.99, 7.06, 17.04], [-2.0, 2.82, 19.04], [-3.99, 4.23, 19.04], [3.98, 5.66, 21.01], [5.98, 7.06, 21.04], [-1.98, 2.85, 23.01], [-4.03, 4.19, 23.01], [4.02, 5.36, 25.21], [-1.7, 1.79, 25.19], [5.8, 4.19, 39.01], [0.03, 10.15, 39.21], [0.03, 10.15, 36.84], [5.79, 4.19, 36.86], [5.79, 4.19, 34.59], [0.03, 10.15, 34.59], [0.03, 10.15, 32.28], [5.79, 4.2, 32.38], [5.81, 4.21, 30.09], [0.03, 10.16, 29.98], [0.03, 10.13, 27.77], [5.83, 4.17, 27.87], [-3.96, 7.33, 39.01], [-1.74, 7.64, 39.21], [-1.75, 7.64, 36.84], [-3.96, 7.33, 36.86], [-3.96, 7.33, 34.59], [-1.75, 7.64, 34.59], [-1.75, 7.64, 32.28], [-3.96, 7.33, 32.38], [-3.97, 7.35, 30.11], [-1.75, 7.64, 29.97], [-1.76, 7.64, 27.75], [-3.96, 7.33, 27.85], [-5.74, 4.82, 39.01], [-3.52, 5.13, 39.21], [-3.52, 5.13, 36.84], [-5.74, 4.82, 36.86], [-5.74, 4.82, 34.59], [-3.52, 5.13, 34.59], [-3.52, 5.13, 32.26], [-5.74, 4.82, 32.38], [-5.76, 4.81, 30.1], [-3.52, 5.13, 29.98], [-3.52, 5.13, 27.89], [-5.72, 4.8, 27.81], [3.13, 6.08, 39.01], [5.35, 6.39, 39.21], [5.35, 6.39, 36.84], [3.13, 6.07, 36.86], [3.13, 6.07, 34.59], [5.35, 6.39, 34.59], [5.35, 6.4, 32.29], [3.13, 6.07, 32.38], [3.13, 6.08, 30.08], [5.35, 6.38, 29.93], [5.36, 6.36, 27.55], [3.12, 6.09, 27.94], [1.36, 3.57, 39.01], [3.58, 3.88, 39.21], [3.58, 3.88, 36.84], [1.36, 3.56, 36.86], [1.36, 3.57, 34.59], [3.58, 3.88, 34.59], [3.58, 3.88, 32.28], [1.36, 3.57, 32.37], [1.34, 3.56, 30.07], [3.58, 3.89, 29.95], [3.61, 3.91, 27.75], [1.39, 3.55, 27.83], [-0.41, 1.06, 39.01], [1.8, 1.37, 39.21], [1.8, 1.37, 36.84], [-0.41, 1.06, 36.86], [-0.42, 1.06, 34.59], [1.8, 1.37, 34.59], [1.8, 1.38, 32.27], [-0.42, 1.06, 32.37], [-0.42, 1.08, 30.07], [1.8, 1.37, 29.95], [1.81, 1.38, 27.72], [-0.39, 1.09, 27.91], [0.47, 7.96, 39.01], [2.69, 8.27, 39.21], [2.69, 8.27, 36.84], [0.47, 7.96, 36.86], [0.47, 7.96, 34.59], [2.69, 8.27, 34.59], [2.69, 8.27, 32.27], [0.47, 7.96, 32.38], [0.46, 7.95, 30.1], [2.69, 8.27, 29.95], [2.67, 8.23, 27.72], [0.43, 7.96, 27.85], [-1.3, 5.45, 39.01], [0.92, 5.76, 39.21], [0.91, 5.76, 36.84], [-1.3, 5.45, 36.86], [-1.3, 5.45, 34.59], [0.92, 5.76, 34.59], [0.91, 5.76, 32.28], [-1.3, 5.44, 32.38], [-1.28, 5.43, 30.09], [0.92, 5.75, 29.93], [0.91, 5.75, 27.64], [-1.35, 5.45, 27.9], [-3.07, 2.94, 39.01], [-0.86, 3.25, 39.21], [-0.86, 3.25, 36.84], [-3.08, 2.94, 36.86], [-3.08, 2.94, 34.59], [-0.86, 3.25, 34.59], [-0.86, 3.25, 32.3], [-3.07, 2.94, 32.37], [-3.06, 2.91, 30.08], [-0.86, 3.26, 29.93], [-0.85, 3.26, 27.5], [-3.11, 2.95, 27.82]], "largest_force_eV_per_A": 0.041}, "run_times": ["structure search with the learned potential PET-MAD and D3 (188 atoms): 244 s on 16 vCPUs (AMD EPYC).", "r²SCAN+rVV10 potentials and edges of a bulk crystal in our DFT code (2 atoms): 5 s on 16 vCPUs (Intel Xeon).", "HSE06 band edges of a bulk crystal in our DFT code (2 atoms): 6 s on 16 vCPUs (AMD EPYC).", "r²SCAN+rVV10 relaxation of a slab in our DFT code, 3 runs (80 to 188 atoms): 34 to 677 s each on 16 vCPUs (AMD EPYC).", "r²SCAN+rVV10 single point of a slab in our DFT code (188 atoms): 635 s on 60 vCPUs (AMD EPYC).", "r²SCAN+rVV10 single point of a slab in our DFT code, 2 runs (80 to 108 atoms): 64 to 133 s each on 16 vCPUs (AMD EPYC)."]}